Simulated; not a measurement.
{"film": "amorphous In–Zn oxide (In:Zn = 1:3)", "defect": "an oxygen vacancy", "series": "Oxygen vacancies in amorphous In–Zn oxide (In:Zn = 1:3), from site to site", "method": "Plane-wave PAW DFT in our DFT code, at the one k-point (¼, ¼, ¼) and at the film's own fixed lattice. r²SCAN found the structures, with the middle of a smooth cutoff at 330 eV in the searches and then at 540 eV. HSE06, DD-PBE0 and HISS are single points at those structures, at 510 eV. DD-PBE0 has 1/ε∞ = 0.252 of exact exchange, by the film's calculated ε∞, and HISS is a double range-separated hybrid. An even number of electrons was relaxed without spin, and then tested for a lower magnetic state in r²SCAN, but in the hybrids only at saddles with a narrow gap. \"HSE06, relaxed\" is no single point, but has each structure converged again in HSE06. At each charge DFT relaxed starting structures about the site, and for a full shell that stayed there a learned potential proposed more. The lowest form at the site was taken, which needn't be the lowest in the cell. Where hops were searched, it then settled, step by step, into any lower minimum that it reaches with its electrons kept, either over less than 0.2 eV or, if that minimum is no hop away, by a way no higher than its lowest hop. Values are for the settled form unless they say otherwise. A vacancy lies at that O site of the perfect film which is left over when all O are matched to those by the least movement, so it can move while trapped electrons stay on some of the same metals. An ionised one often settles at another site, and its main level then includes that move. Annealing, which wasn't done, would let an ionised one find lower sites and the glass close up further about it, and so raise its levels. A hop moves an O or H by over 1.5 Å to another site, or changes what an H is bonded to. It keeps any trapped electrons at every minimum and saddle on its way, and in r²SCAN has a barrier back of at least 0.15 eV. Its barrier is r²SCAN's highest saddle over the start, with no zero-point energy or correction for images. Where it has several, those within 0.1 eV of that one were tested too, and some lower ones, as where its prefactor is large. Its rate adds the waiting time over any of them that lengthens the wait by a quarter or more in some method. An untested one may still be the slowest. A rate is along that one way, and counts no time in any minimum but the start. A hop's end may fall further. A single hop may be undone, so these aren't the activation energies of diffusion. Climbing-image nudged elastic bands (NEBs) ran towards the likeliest neighbouring minima. A saddle was sought at each hump, and any that converged was relaxed down both sides, until saddles, or NEBs with no hump, joined the two ends, or a few rounds had run. The lowest hops found are given, with each sort of end in turn. Rates are from harmonic transition-state theory with quantum modes and no thermal expansion, times Skodje and Truhlar's tunnelling factor for a parabolic barrier. A prefactor is one saddle's rate divided by exp(−barrier/kT), so it includes the zero-point energy, which the barrier leaves out. Every method's rate has r²SCAN's prefactor, in which any other mode within 15 cm⁻¹ of zero counts as 15. The modes are the whole cell's, at the lower cutoff. Structures and charges are r²SCAN's. In, Ga and Zn count as bonded to O within 2.65, 2.35 and 2.5 Å, and to H within 2.45, 2.2 and 2.25. A bond to O is broken or made if it passes that by 0.15 Å on both sides. Coordinates are in Å from the O, the vacant site, the H or the middle of two H.", "film's_making": "The film is modelled by 7 cubic, periodic and stoichiometric cells of 153 atoms, with no surface and no hydrogen of their own. A learned potential cooled each from a melt, at 30 K/ps from 1,900 to 700 K, at no pressure. Most compositions were cooled more slowly, but those like this one then tend to crystallise. 3 more of this film's cells were dropped for beginning to crystallise. r²SCAN relaxed the cells to zero pressure, though a cube keeps a shear stress of about 1 GPa, and aged them: it put a vacancy (neutral, and +2) or a proton at each O, or a hydride beside each metal atom, relaxed, undid that and relaxed again, and kept any form that was over 0.04 eV lower with no O–O or metal–metal bond. A wider search can still find lower ones. A sputtered or ALD film isn't made so, and its structure may differ.", "known_errors": "At 34 sites r²SCAN's search was repeated with twice the effort and another seed. Of their 50 lowest barriers, 37 stayed within 0.05 eV. The rest moved by a median of 24%, and three several-fold, mostly as the defect began in another form. At the full cutoff and with opposite finite differences, 12 hops' r²SCAN prefactors moved by 0.08 of a decade (root mean square; 20%), but the harmonic approximation itself wasn't tested. Converged again in cells eight times as large, in r²SCAN at the lower cutoff, 61 barriers moved by 0.10 eV (root mean square; 12% of their mean), and most where the defect rearranges the film widely. Nine more had saddles whose filled level lay over r²SCAN's conduction edge or within 0.3 eV of it, and at least four of those ionised. Even with their electrons kept at the defect, the nine fell by 25% on average (17% in HSE06 at those structures), and two by over 75%. At the same structures, 31 r²SCAN barriers differed in VASP by 0.05 eV (root mean square; 6%). Against the RPA at the same structures, 36 barriers of defects with H were on average 12% lower in r²SCAN, and 7 to 8% in HSE06 and DD-PBE0, while HISS's scattered by 12%. For 24 of bare vacancies, the root mean square difference was 5% in HSE06 and DD-PBE0, 10% in r²SCAN and 14% in HISS. ", "lab_check": "We found no measured barrier or rate that is known to be this defect's, so these values are unchecked. Models of films' anneals and transistors' drift that were built on like calculations have missed their tests against measurements.", "cell": {"atoms": "In18 Zn54 O81", "side_Å": 12.36, "film's_density_g/cm³": 6.03}, "site": "cell 4, site 77 (InZn3), an O that was chosen at random, apart from its cell's others", "charges": [{"charge": "+2", "start": {"vacant_O_site_in_the_perfect_film,_which_isn't_the_chosen_one": {"its_metals_(and_how_many_O_each_has)": "Zn at 1.96 Å (4 O), Zn at 1.98 Å (4 O), Zn at 2.02 Å (4 O), In at 2.07 Å (5 O)", "Bader_charge_e": -1.29, "electron's_potential_energy_over_the_mean_at_O_eV": 0.05}}, "search": "20 relaxations at neighbouring places, 63 NEBs and 73 saddles, after pooling with another search in this cell", "hops": [{"hop": "the vacancy moves", "saddles_on_the_way": 4, "at_the_highest": "a rearrangement on the way", "film's_change": {"furthest_move": "O by 1.67 Å", "move_over_0.5_Å": "3 O and 2 Zn", "bonds_broken": "1 In–O and 5 Zn–O", "bonds_made": "1 In–O and 5 Zn–O"}, "saddle": {"its_unstable_mode_moves_most": "O", "moving_O's_metals": "Zn at 1.91 Å (4 O), Zn at 1.94 Å (4 O), In at 2.06 Å (5 O)", "atoms_within_3.5_Å_of_the_moving_O_xyz": "O 0.00 0.00 0.00; Zn -0.14 -1.82 0.55; Zn -0.76 0.28 -1.76; In 1.42 1.28 0.75; O 1.45 -1.86 1.59; O -0.46 2.60 1.12; Zn 2.05 -1.24 -1.80; O -2.42 1.30 -1.27; O 0.01 1.95 -2.41; Zn -2.79 1.33 0.65; O 0.91 -2.79 -1.20; In -0.83 1.08 2.87; O -1.69 -1.37 -2.35; O 1.30 1.10 2.88; O -1.78 -2.81 0.35; Zn -0.33 3.22 -0.89; O 3.36 0.39 0.64", "imaginary_wavenumber_cm⁻¹": 76}, "end": {"metals_about_the_emptied_site": "InZn3"}, "end_over_the_start_eV": {"r²SCAN": 0.34, "HSE06": 0.38, "DD-PBE0": 0.38, "HISS": 0.45, "HSE06, relaxed": 0.39}, "barrier_eV": {"r²SCAN": 0.55, "HSE06": 0.57, "DD-PBE0": 0.57, "HISS": 0.63, "HSE06, relaxed": 0.57}, "barrier's_range_across_methods": {"eV": 0.08, "percent_of_their_mean": 14}, "zero-point_change_eV": -0.05, "other_saddles_that_slow_it": [{"over_r²SCAN's_highest_eV": {"r²SCAN": -0.16, "HSE06": -0.12, "DD-PBE0": -0.11, "HISS": -0.06}, "imaginary_wavenumber_cm⁻¹": 56, "zero-point_change_eV": -0.05, "prefactor_THz": {"100 °C": 25.0, "250 °C": 20.0, "400 °C": 19.0}}], "rates": {"100 °C": {"prefactor_THz": 130.0, "log10_of_the_rate_per_second": {"r²SCAN": 6.7, "HSE06": 6.3, "DD-PBE0": 6.3, "HISS": 5.4, "HSE06, relaxed": 6.3}, "range_in_decades": 1.3}, "250 °C": {"prefactor_THz": 120.0, "log10_of_the_rate_per_second": {"r²SCAN": 8.7, "HSE06": 8.4, "DD-PBE0": 8.4, "HISS": 7.6, "HSE06, relaxed": 8.4}, "range_in_decades": 1.1}, "400 °C": {"prefactor_THz": 110.0, "log10_of_the_rate_per_second": {"r²SCAN": 9.8, "HSE06": 9.5, "DD-PBE0": 9.5, "HISS": 8.9, "HSE06, relaxed": 9.5}, "range_in_decades": 0.9}}, "notes": ["Its rates count the other saddle given too, while the barrier and the prefactor beside them are those of r²SCAN's highest alone. A height over it is from single points at both saddles, as the search left them, with spin tested only at a narrow gap. Relaxed HSE06 takes HSE06's."]}, {"hop": "the vacancy moves", "saddles_on_the_way": 4, "film's_change": {"furthest_move": "O by 2.42 Å", "move_over_0.5_Å": "6 O, 2 Zn and 1 In", "bonds_broken": "2 In–O and 4 Zn–O", "bonds_made": "1 In–O and 5 Zn–O"}, "saddle": {"its_unstable_mode_moves_most": "O", "moving_O's_metals": "Zn at 1.90 Å (4 O), Zn at 1.93 Å (4 O), Zn at 2.04 Å (4 O)", "atoms_within_3.5_Å_of_the_moving_O_xyz": "O 0.00 0.00 0.00; Zn 0.63 1.66 -0.67; Zn 0.80 -1.64 0.62; Zn -1.87 -0.68 0.46; O -0.88 -1.99 1.58; O 0.36 1.13 -2.59; O -2.68 1.20 0.42; In 2.14 1.14 1.73; Zn -0.35 -0.70 -2.91; O 0.59 2.54 1.69; O 2.35 -0.96 1.95; Zn -1.47 2.66 1.20; O -0.83 3.08 -0.86; O 1.72 -2.81 -0.66; In -2.46 1.89 -1.60", "imaginary_wavenumber_cm⁻¹": 86}, "end": {"metals_about_the_emptied_site": "InZn3"}, "end_over_the_start_eV": {"r²SCAN": -0.44, "HSE06": -0.49, "DD-PBE0": -0.49, "HISS": -0.49, "HSE06, relaxed": -0.48}, "barrier_eV": {"r²SCAN": 0.59, "HSE06": 0.57, "DD-PBE0": 0.57, "HISS": 0.61, "HSE06, relaxed": 0.57}, "barrier's_range_across_methods": {"eV": 0.04, "percent_of_their_mean": 7}, "zero-point_change_eV": -0.03, "other_saddles_that_slow_it": [{"over_r²SCAN's_highest_eV": {"r²SCAN": -0.14, "HSE06": -0.17, "DD-PBE0": -0.17, "HISS": -0.25}, "imaginary_wavenumber_cm⁻¹": 36, "zero-point_change_eV": 0.0, "prefactor_THz": {"100 °C": 11.0, "250 °C": 12.0, "400 °C": 13.0}}], "rates": {"100 °C": {"prefactor_THz": 55.0, "log10_of_the_rate_per_second": {"r²SCAN": 5.8, "HSE06": 6.0, "DD-PBE0": 6.0, "HISS": 5.5, "HSE06, relaxed": 6.0}, "range_in_decades": 0.5}, "250 °C": {"prefactor_THz": 54.0, "log10_of_the_rate_per_second": {"r²SCAN": 8.0, "HSE06": 8.2, "DD-PBE0": 8.2, "HISS": 7.9, "HSE06, relaxed": 8.2}, "range_in_decades": 0.3}, "400 °C": {"prefactor_THz": 54.0, "log10_of_the_rate_per_second": {"r²SCAN": 9.2, "HSE06": 9.4, "DD-PBE0": 9.4, "HISS": 9.2, "HSE06, relaxed": 9.3}, "range_in_decades": 0.2}}, "notes": ["Its rates count the other saddle given too, while the barrier and the prefactor beside them are those of r²SCAN's highest alone. A height over it is from single points at both saddles, as the search left them, with spin tested only at a narrow gap. Relaxed HSE06 takes HSE06's."]}, {"hop": "the vacancy moves", "saddles_on_the_way": 3, "at_the_highest": "a rearrangement on the way", "film's_change": {"furthest_move": "O by 1.82 Å", "move_over_0.5_Å": "7 O and 4 Zn", "bonds_broken": "7 Zn–O", "bonds_made": "7 Zn–O"}, "saddle": {"its_unstable_mode_moves_most": "O", "moving_O's_metals": "Zn at 1.89 Å (4 O), In at 2.04 Å (5 O), In at 2.15 Å (5 O)", "atoms_within_3.5_Å_of_the_moving_O_xyz": "O 0.00 0.00 0.00; Zn -1.76 0.19 -0.66; In -0.09 -0.08 2.04; In 2.12 0.02 -0.36; O 1.49 -1.35 -1.86; O 2.09 0.07 1.86; O -1.72 1.30 1.88; Zn 0.72 -2.73 -0.74; O -1.60 0.08 -2.64; Zn 0.09 -0.84 -3.13; Zn -0.80 2.95 1.45; O 0.09 -2.05 2.70; O 2.62 1.86 -1.17; Zn 1.06 2.34 -2.34", "imaginary_wavenumber_cm⁻¹": 71}, "end": {"metals_about_the_emptied_site": "InZn3"}, "end_over_the_start_eV": {"r²SCAN": 0.4, "HSE06": 0.38, "DD-PBE0": 0.38, "HISS": 0.31, "HSE06, relaxed": 0.39}, "barrier_eV": {"r²SCAN": 0.64, "HSE06": 0.61, "DD-PBE0": 0.61, "HISS": 0.53, "HSE06, relaxed": 0.62}, "barrier's_range_across_methods": {"eV": 0.11, "percent_of_their_mean": 18}, "zero-point_change_eV": 0.01, "rates": {"100 °C": {"prefactor_THz": 13.0, "log10_of_the_rate_per_second": {"r²SCAN": 4.5, "HSE06": 4.9, "DD-PBE0": 4.9, "HISS": 6.0, "HSE06, relaxed": 4.8}, "range_in_decades": 1.5}, "250 °C": {"prefactor_THz": 16.0, "log10_of_the_rate_per_second": {"r²SCAN": 7.0, "HSE06": 7.3, "DD-PBE0": 7.4, "HISS": 8.1, "HSE06, relaxed": 7.2}, "range_in_decades": 1.1}, "400 °C": {"prefactor_THz": 17.0, "log10_of_the_rate_per_second": {"r²SCAN": 8.4, "HSE06": 8.6, "DD-PBE0": 8.7, "HISS": 9.3, "HSE06, relaxed": 8.6}, "range_in_decades": 0.8}}}]}, {"charge": "0", "start": {"vacant_O_site_in_the_perfect_film": {"its_metals_(and_how_many_O_each_has)": "Zn at 1.96 Å (4 O), Zn at 1.99 Å (4 O), Zn at 2.00 Å (5 O), In at 2.12 Å (5 O)", "Bader_charge_e": -1.27, "electron's_potential_energy_over_the_mean_at_O_eV": 0.0}, "trapped_electrons": {"of_the_highest_filled_level": "In with 4 O has 18% (and gains 0.62 e), Zn with 3 O has 12% (and gains 0.31 e), Zn with 4 O has 5% (and gains 0.11 e)", "closest_of_those_metals": "In–Zn at 2.74 Å, against 3.15 in the perfect film"}}, "search": "15 relaxations at neighbouring places, 14 NEBs and 12 saddles", "ionising": "It can give electrons to the conduction band. In r²SCAN the lowest such way found has its top 0.26 eV over the start. That is only an upper bound, and has no rate, since the band lies well over its true edge at this k-point. That way is lower than any hop that was found at this charge, so in r²SCAN it would probably ionise first.", "hops": [{"hop": "the vacancy moves", "saddles_on_the_way": 1, "film's_change": {"furthest_move": "O by 3.21 Å", "move_over_0.5_Å": "1 O and 2 Zn", "bonds_broken": "1 In–O and 3 Zn–O", "bonds_made": "5 Zn–O"}, "saddle": {"its_unstable_mode_moves_most": "O", "moving_O's_metals": "Zn at 1.89 Å (4 O), Zn at 1.97 Å (5 O), In at 1.98 Å (4 O)", "atoms_within_3.5_Å_of_the_moving_O_xyz": "O 0.00 0.00 0.00; Zn -1.49 1.07 -0.43; Zn 0.47 -0.02 -1.91; In 0.40 -0.07 1.94; O -1.45 -0.21 -2.14; Zn 2.71 -0.80 -0.27; O 1.65 -1.55 -1.71; O -1.65 0.63 2.25; O 2.08 -1.46 1.48; O 0.94 1.83 -2.32; O -0.94 3.01 -0.11; Zn 0.80 -3.18 -1.12", "imaginary_wavenumber_cm⁻¹": 113}, "end": {"trapped_electrons": {"of_the_highest_filled_level": "In with 4 O has 17% (and gains 0.54 e), In with 4 O has 17% (and gains 0.51 e)", "closest_of_those_metals": "In–In at 2.99 Å, against 3.48 in the perfect film"}, "metals_about_the_emptied_site": "In2Zn"}, "end_over_the_start_eV": {"r²SCAN": -0.58, "HSE06": -0.6, "DD-PBE0": -0.61, "HISS": -0.72, "HSE06, relaxed": -0.59}, "barrier_eV": {"r²SCAN": 1.36, "HSE06": 1.53, "DD-PBE0": 1.57, "HISS": 1.71, "HSE06, relaxed": 1.53}, "barrier's_range_across_methods": {"eV": 0.35, "percent_of_their_mean": 23}, "zero-point_change_eV": 0.0, "rates": {"100 °C": {"prefactor_THz": 12.0, "log10_of_the_rate_per_second": {"DD-PBE0": -8.2}}, "250 °C": {"prefactor_THz": 13.0, "log10_of_the_rate_per_second": {"DD-PBE0": -2.0}}, "400 °C": {"prefactor_THz": 14.0, "log10_of_the_rate_per_second": {"DD-PBE0": 1.3}}}, "notes": ["At the saddle, in r²SCAN, HSE06, HISS and relaxed HSE06, the highest filled level lies over the conduction edge or within 0.3 eV of it, so in a larger cell the band may take its electrons."]}], "notes": ["At the start, in r²SCAN, the highest filled level lies over the conduction edge or within 0.3 eV of it, so in a larger cell the band may take its electrons."]}], "note_on_the_runs": "A run of rough relaxations has up to four, with the time of all and the steps of the longest.", "run_times": ["rough r²SCAN relaxations of a search, in our DFT code, 11 runs (152 atoms): 144 to 336 s each on 8 vCPUs (AMD EPYC).", "rough r²SCAN bands, with their saddles and descents, in our DFT code, 77 runs (152 atoms): 51 to 992 s each on 8 vCPUs (AMD EPYC, AMD EPYC 9755, Intel Xeon).", "a rough r²SCAN saddle and its descents, in our DFT code, 6 runs (152 atoms): 161 to 703 s each on 4 vCPUs (AMD EPYC, AMD EPYC 9755).", "r²SCAN saddle search and single point, in our DFT code, 5 runs (152 atoms): 140 to 315 s each on 8 vCPUs (AMD EPYC, AMD EPYC 9755, Intel Xeon).", "single points in HSE06, DD-PBE0, HISS, with the search for lower states, in our DFT code, 3 runs (152 atoms): 35 to 38 s each on one H100.", "HSE06 saddle search and single point, in our DFT code, 2 runs (152 atoms): 22 to 26 s each on one H100.", "r²SCAN relaxation and single point, in our DFT code, 4 runs (152 atoms): 113 to 197 s each on 8 vCPUs (AMD EPYC).", "single points in HSE06, DD-PBE0, HISS, with the search for lower states, in our DFT code, 5 runs (152 atoms): 33 to 85 s each on one H200.", "HSE06 relaxation and single point, in our DFT code, 3 runs (152 atoms): 17 s each on one H200.", "the whole cell's rough r²SCAN force constants, by finite differences, in our DFT code, 6 runs (152 atoms): 134 to 157 s each on one H100.", "HSE06 relaxation and single point, in our DFT code (152 atoms): 20 s on one H100.", "HSE06 saddle search and single point, in our DFT code, 2 runs (152 atoms): 20 to 25 s each on one H200.", "the whole cell's rough r²SCAN force constants, by finite differences, in our DFT code, 3 runs (152 atoms): 125 to 137 s each on one H200.", "single points in r²SCAN, HSE06, DD-PBE0, HISS, with the search for lower states, in our DFT code, 5 runs (152 atoms): 41 to 53 s each on one H100."]}